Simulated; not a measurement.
{"formula": "ScAgAs2", "space_group": "P4/nmm", "property": "Bader charges", "method": {"name": "r²SCAN, with Bader's analysis of the density", "program": "our DFT code", "known_error": "In our tests on over 100 crystals, our DFT code's and VASP's mean charges of an element differed by 0.01 e in the median, and by about 0.3 e at most, in perchlorates, where our DFT code's match a calculation with all the electrons."}, "notes": ["Sites are numbered by element in the order of the structure's list, and are given only where an element's atoms differ by 0.05 e or more.", "A Bader charge is not an oxidation state: in a salt it's usually smaller, and in an alloy it also counts how the atoms share the space.", "Our own script averages the atoms' charges, and gives any maximum of the density on a bond between two like atoms of a non-metal or metalloid to those atoms.", "Electrons between the atoms, as in an electride, count as an atom's unless the density has a maximum there."], "structure": {"origin_choice": 2, "cell": {"a": 3.834, "c": 10.183}, "sites": [["Sc", "2c", 0.25, 0.25, 0.2817], ["Ag", "2a", 0.75, 0.25, 0], ["As", "2b", 0.75, 0.25, 0.5], ["As", "2c", 0.25, 0.25, 0.8019]], "relaxed_in": "r²SCAN", "starting_structure": "a guess, made by putting other elements into a known structure and scaling its cell"}, "values": {"mean_charges_e": {"Sc": 1.64, "Ag": 0.02, "As": -0.83}, "charges_of_unlike_sites_e": {"As1": -0.59, "As2": -1.08}, "mean_basin_volumes_Å3": {"Sc": 11.4, "Ag": 17.3, "As": 23.1}}, "ground_state": {"method": "r²SCAN", "program": "our DFT code", "energy_above_hull_meV_per_atom": 112, "magnetic_order": "none"}, "run_times": {"this_property": ["Our DFT code, r²SCAN single point with Bader charges (8 atoms, 588 k-points): 21 s on 4 vCPUs (AMD EPYC)."]}}